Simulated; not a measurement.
{"material": "P-62m Pd₂Si(0001) on Fm-3m K₂Te(111)", "family": "metals on semiconductors and insulators", "design": {"substrate": "K2Te", "film": "Pd2Si", "fit": 1}, "method": "One abrupt interface between two stoichiometric slabs in vacuum, at 0 K, with the film strained to the substrate. Indices are on the axes of each space group's standard setting. Each crystal was relaxed beforehand in r²SCAN+rVV10 in VASP. The learned potential PET-MAD ranked its faces and endings, and with D3 chose the arrangement, and but for magnetic metals and some other magnets set the film's thinning and inner displacements and each slab's far face, which DFT holds as they are. r²SCAN+rVV10 in our DFT code (PAW, 480 eV, dipole correction) relaxed up to 6 Å on each side of the interface, and the same atoms of each slab alone, for up to three pairs of endings. The values are those of the pair with the highest work of separation less the cost of its two cuts, which is the potential's less what the bare slabs gain in DFT. Band edges are those of the unstrained bulk crystals in HSE06, plus any spin–orbit shift from r²SCAN in VASP, lined up by the atoms' potentials in each slab's middle, and followed to the interface along any field there.", "check_against_measurements": {"summary": "The barriers were compared with published measurements on 249 pairs, whatever face was measured and with a pair's two barriers related by its measured gap, and were 0.45 eV off for electrons and 0.53 for holes (root mean square), with the largest misses on wide gaps. Their differences between two substrates under one metal beat predicting none, though for electrons only narrowly without the gaps of over 5 eV, but those between two metals on one substrate didn't: they were 0.44 eV off against 0.38, though 70% of those measured at 0.2 eV or more had the right sign. The works were compared with those of 62 pairs, mostly from liquid drops on ceramics or glass and then raised by 28% (the median by which the solid metals' calculated surface energies exceed their liquids' measured surface tensions), and were 0.76 J/m² too high on average, most of all on nitrides, SiC and diamond, and their differences were worse than predicting none (1.04 against 0.54 J/m²). The dipole is unchecked. Where two metals' barriers were calculated to differ by 0.65 eV or more, the measured difference was typically a third of that, so a ranking of metals is the calculation's, and may not hold in real contacts. The 25 electron barriers that were calculated at 0.6 eV or less, with 1.5 eV or more for holes, were 0.5 eV too low on average. About a fifth of the library was added after this comparison: most of its magnets, ordered alloys and semimetals, every crystal of over 24 atoms, and those with Pr, Nd or a noble gas. Eleven electron barriers with those metals, seven of them Cr's, were then 0.77 eV off, or 0.43 without Cr on BN, which was 2.2 eV too low. Three more were stopped unfinished.", "properties": {"electron barrier": {"bar": "missed, with an error in a change of substrate of 0.63 eV, against a bar of 0.40 and 1.31 for predicting no change", "least_change_taken_as_resolved": "0.65 eV"}, "hole barrier": {"bar": "missed, with an error in a change of substrate of 0.80 eV, against a bar of 0.40 and 1.71 for predicting no change", "least_change_taken_as_resolved": "0.8 eV"}}, "failed": {"a barrier's change between two metals on one substrate": "an error of 0.44 eV, against a bar of 0.40 and 0.38 for predicting no change", "work of separation": "an error in a change of 1.04 J/m², against a bar of 0.45 and 0.54 for predicting no change"}}, "known_limit": "Against measurements of liquid metals on crystals with a gap, this method's works of separation did worse than predicting no change. They are those of ideal, clean faces, and can be many times the measured ones, above all on diamond, SiC and nitrides. Our DFT code often warns that a k-mesh, which is shifted off Γ, lacks the crystal's symmetry. For 107 bulk crystals with that warning, the HSE06 gaps were within 0.1 eV of VASP's. Its effect on the slabs is untested.", "warnings": ["Nothing tests how far the two crystals would react in time, or whether this interface could be grown. Other faces, endings or oxygen contents can give very different values."], "caution": "Some of these results are doubtful; see the notes after them.", "substrate": {"formula": "K2Te", "space_group": "Fm-3m", "lattice_lengths_A": [8.131, 8.131, 8.131], "face": "(111)", "cells_in_the_ending": 1, "outer_planes_before_relaxing": "K, Te at 1.2 Å, K at 2.3 Å", "on_the_relaxed_bare_face": "each element's outermost atom lies at a depth of 0.0 Å for K and 1.1 Å for Te", "hse06_gap_eV": 2.78, "r2scan_rvv10_gap_without_spin_orbit_coupling_eV": 2.53, "spin_orbit_coupling_included": true, "bare_ionisation_energy_eV": 3.86, "bare_electron_affinity_eV": 1.08}, "film": {"formula": "Pd2Si", "space_group": "P-62m", "lattice_lengths_A": [6.466, 6.466, 3.492], "face": "(0001)", "cells_in_the_ending": 1, "outer_planes_before_relaxing": "Pd₃Si, Pd₃Si₂ at 1.7 Å", "on_the_relaxed_bare_face": "each element's outermost atom lies at a depth of 0.0 Å for Si and 0.1 Å for Pd", "note": "The lattice lengths are the unstrained crystal's, and the bare levels the strained film's.", "bare_work_function_eV": 4.7}, "fit": "3 cells of Pd₂Si(0001) on 4 of K₂Te(111), with [01-10] along [10-1], in 114.5 Å² and 156 atoms; the film is strained by +2.7% and +2.7% in the plane and −5.0% along its normal", "values": {"electron_barrier_eV": 0.95, "hole_barrier_eV": 1.83, "work_of_separation_J_per_m2": 0.63, "shortest_distance_across_A": 2.66, "interface_dipole_eV": 2.67}, "standard_errors": {}, "definitions": {"electron_barrier_eV": "The substrate's conduction edge less the Fermi level.", "hole_barrier_eV": "The Fermi level less the substrate's valence edge.", "work_of_separation_J_per_m2": "The energy to part the interface into two relaxed slabs, with the film still strained.", "shortest_distance_across_A": "The shortest distance between an atom of the substrate and one of the film.", "interface_dipole_eV": "How far joining raises the film's levels against the substrate's, from where a common vacuum level puts them."}, "search": ["the learned potential PET-MAD, with D3's dispersion, relaxed 32 placings of 2 pairs of endings, and has a work of separation of 0.74 J/m² for this one", "K₂Te ends, before relaxing and in one cell of its face, in K, Te at 1.2 Å, K at 2.3 Å", "Pd₂Si ends, before relaxing and in one cell of its face, in Pd₃Si, Pd₃Si₂ at 1.7 Å"], "other_endings": ["in the same DFT with Pd₂Si ending in Pd₃Si₂, Pd₃Si at 1.7 Å, which ranks 0.13 J/m² behind: electron barrier 0.84 eV, hole barrier 1.94 eV, dipole +2.60 eV and work of separation 0.49 J/m², with a bare work function of 4.53 eV for Pd₂Si and Pd–Te nearest across (its joined cell's furthest atom, of K, moved 1.13 Å)"], "bonding": "shortest distance across 2.66 Å (Pd–Te, the film's atom first); contacts within 1.17 times their covalent radii and 0.7 Å of both atoms' shortest: Pd–Te 5.2 per nm² at 2.66–3.01 Å, Pd–K 7.0 per nm² at 3.05–3.84 Å, Si–K 3.5 per nm² at 3.20–3.48 Å", "structure": {"cell_A": [[11.499, 0.0, 0.0], [-5.75, 9.959, 0.0], [0.0, 0.0, 43.2]], "symbols": "K Te K K Te K K Te K K Te K K Te K K Te K K Te K K Te K K Te K K Te K K Te K K Te K K Te K K Te K K Te K K Te K Pd Pd Pd Si Si Pd Pd Pd Si Pd Pd Pd Si Si Pd Pd Pd Si Pd Pd Pd Si Si Pd Pd Pd Si Pd Pd Pd Si Si Pd Pd Pd Si Pd Pd Pd Si Si Pd Pd Pd Si Pd Pd Pd Si Si Pd Pd Pd Si Pd Pd Pd Si Si Pd Pd Pd Si Pd Pd Pd Si Si Pd Pd Pd Si Pd Pd Pd Si Si Pd Pd Pd Si Pd Pd Pd Si Si Pd Pd Pd Si Pd Pd Pd Si Si Pd Pd Pd Si Pd Pd Pd Si Si Pd Pd Pd Si", "substrate_atoms": 48, "positions_from_the_learned_potential_A": [[-0.0, 3.32, 6.68], [0.0, 0.0, 7.78], [2.88, 1.67, 9.0], [0.0, 0.0, 11.33], [2.87, 1.66, 12.5], [0.0, 3.32, 13.68], [2.87, 1.66, 16.03], [0.0, 3.32, 17.2], [0.0, 0.0, 18.37], [0.02, 3.29, 20.83], [5.74, 9.83, 21.6], [2.87, 1.7, 22.53], [-2.88, 8.3, 6.68], [-2.87, 4.98, 7.78], [0.01, 6.65, 9.0], [-2.87, 4.98, 11.33], [0.0, 6.64, 12.5], [-2.87, 8.3, 13.68], [0.0, 6.64, 16.03], [-2.87, 8.3, 17.2], [-2.87, 4.98, 18.37], [-2.88, 8.29, 20.93], [8.57, 5.04, 21.66], [-0.01, 6.55, 22.53], [5.75, 3.32, 6.68], [5.75, 0.0, 7.78], [8.63, 1.67, 9.0], [5.75, 0.0, 11.33], [8.62, 1.66, 12.5], [5.75, 3.32, 13.68], [8.62, 1.66, 16.03], [5.75, 3.32, 17.2], [5.75, 0.0, 18.37], [5.8, 3.33, 20.91], [0.02, 9.92, 22.87], [8.72, 1.63, 22.52], [2.87, 8.3, 6.68], [2.87, 4.98, 7.78], [5.76, 6.65, 9.0], [2.87, 4.98, 11.33], [5.75, 6.64, 12.5], [2.87, 8.3, 13.68], [5.75, 6.64, 16.03], [2.87, 8.3, 17.2], [2.87, 4.98, 18.37], [2.88, 8.24, 20.92], [3.01, 4.99, 21.65], [5.78, 6.64, 23.63], [0.31, 0.89, 36.52], [-2.16, 4.21, 36.52], [1.95, 4.69, 36.52], [3.87, 3.26, 36.23], [0.03, 3.26, 36.23], [4.16, 5.3, 34.88], [-0.26, 5.3, 34.89], [1.95, 2.49, 34.88], [1.95, 6.58, 35.04], [0.42, 0.83, 33.26], [-2.27, 4.15, 33.26], [1.95, 4.81, 33.25], [3.87, 3.26, 33.19], [0.03, 3.26, 33.2], [4.22, 5.28, 31.61], [-0.31, 5.27, 31.61], [1.95, 2.56, 31.61], [1.95, 6.58, 31.61], [0.42, 0.83, 29.95], [-2.26, 4.15, 29.95], [1.95, 4.81, 29.95], [3.87, 3.26, 29.95], [0.04, 3.26, 29.95], [4.2, 5.24, 28.33], [-0.29, 5.3, 28.35], [1.96, 2.52, 28.34], [1.96, 6.65, 28.27], [0.36, 0.73, 26.76], [-2.31, 4.24, 26.78], [2.05, 4.82, 26.78], [3.88, 3.32, 26.24], [0.04, 3.26, 26.87], [3.12, 4.7, 24.3], [-0.12, 5.08, 25.23], [1.71, 2.49, 25.24], [1.91, 6.55, 25.07], [0.31, 7.53, 36.52], [3.59, 0.89, 36.52], [7.7, 1.37, 36.52], [3.87, 9.9, 36.23], [0.03, 9.9, 36.23], [9.91, 1.99, 34.88], [5.49, 1.99, 34.89], [1.95, 9.13, 34.88], [7.7, 3.26, 35.04], [0.42, 7.46, 33.26], [3.48, 0.83, 33.26], [7.7, 1.49, 33.25], [3.87, 9.9, 33.19], [0.03, 9.9, 33.2], [9.97, 1.96, 31.61], [5.44, 1.95, 31.61], [1.95, 9.2, 31.61], [7.7, 3.26, 31.61], [0.42, 7.47, 29.95], [3.48, 0.83, 29.95], [7.7, 1.49, 29.95], [3.87, 9.9, 29.95], [0.04, 9.9, 29.95], [9.94, 1.97, 28.35], [5.5, 1.97, 28.27], [1.93, 9.15, 28.28], [7.64, 3.22, 28.27], [0.29, 7.47, 26.63], [3.57, 0.94, 26.62], [7.78, 1.36, 26.6], [3.92, 9.87, 26.11], [0.05, 9.9, 26.65], [10.03, 2.24, 25.22], [5.62, 2.03, 24.97], [1.87, 9.01, 24.95], [7.74, 3.26, 25.07], [6.06, 4.21, 36.52], [3.59, 7.53, 36.52], [-3.8, 8.01, 36.52], [-1.88, 6.58, 36.23], [5.78, 6.58, 36.23], [-1.59, 8.62, 34.88], [5.49, 8.62, 34.89], [7.7, 5.81, 34.88], [-3.8, 9.9, 35.04], [6.17, 4.15, 33.26], [3.48, 7.47, 33.26], [-3.8, 8.13, 33.25], [-1.88, 6.58, 33.19], [5.78, 6.58, 33.2], [-1.53, 8.6, 31.61], [5.44, 8.59, 31.61], [7.7, 5.88, 31.61], [-3.8, 9.9, 31.61], [6.17, 4.15, 29.95], [3.48, 7.47, 29.95], [-3.8, 8.13, 29.95], [-1.88, 6.58, 29.95], [5.79, 6.58, 29.95], [-1.57, 8.63, 28.28], [5.41, 8.63, 28.33], [7.74, 5.88, 28.33], [-3.75, 9.87, 28.27], [6.11, 4.26, 26.54], [3.59, 7.48, 26.53], [-3.85, 8.03, 26.55], [-1.92, 6.56, 26.26], [5.78, 6.59, 27.09], [-1.65, 8.71, 24.97], [5.56, 9.95, 24.23], [-2.75, 5.24, 24.31], [-3.77, 9.93, 25.08]], "relaxed_positions_A": [[-0.0, 3.32, 6.68], [0.0, 0.0, 7.78], [2.88, 1.67, 9.0], [0.0, 0.0, 11.33], [2.87, 1.66, 12.5], [0.0, 3.32, 13.68], [2.87, 1.66, 16.03], [0.0, 3.32, 17.2], [0.0, 0.0, 18.37], [0.02, 3.3, 20.79], [5.74, 9.83, 21.62], [2.83, 1.69, 22.56], [-2.88, 8.3, 6.68], [-2.87, 4.98, 7.78], [0.01, 6.65, 9.0], [-2.87, 4.98, 11.33], [0.0, 6.64, 12.5], [-2.87, 8.3, 13.68], [0.0, 6.64, 16.03], [-2.87, 8.3, 17.2], [-2.87, 4.98, 18.37], [-2.87, 8.29, 20.94], [8.58, 5.03, 21.65], [-0.01, 6.52, 22.57], [5.75, 3.32, 6.68], [5.75, 0.0, 7.78], [8.63, 1.67, 9.0], [5.75, 0.0, 11.33], [8.62, 1.66, 12.5], [5.75, 3.32, 13.68], [8.62, 1.66, 16.03], [5.75, 3.32, 17.2], [5.75, 0.0, 18.37], [5.8, 3.3, 20.96], [0.02, 9.92, 22.81], [8.73, 1.64, 22.56], [2.87, 8.3, 6.68], [2.87, 4.98, 7.78], [5.76, 6.65, 9.0], [2.87, 4.98, 11.33], [5.75, 6.64, 12.5], [2.87, 8.3, 13.68], [5.75, 6.64, 16.03], [2.87, 8.3, 17.2], [2.87, 4.98, 18.37], [2.88, 8.25, 20.95], [2.99, 4.97, 21.64], [5.77, 6.61, 23.59], [0.31, 0.9, 36.56], [-2.17, 4.22, 36.56], [1.95, 4.7, 36.56], [3.86, 3.27, 36.27], [0.03, 3.27, 36.27], [4.16, 5.31, 34.93], [-0.26, 5.31, 34.93], [1.95, 2.5, 34.93], [1.95, 6.59, 35.08], [0.42, 0.84, 33.3], [-2.27, 4.16, 33.3], [1.95, 4.82, 33.3], [3.86, 3.27, 33.23], [0.03, 3.27, 33.24], [4.22, 5.29, 31.65], [-0.31, 5.28, 31.65], [1.95, 2.57, 31.65], [1.95, 6.59, 31.65], [0.42, 0.84, 29.99], [-2.27, 4.16, 29.99], [1.95, 4.82, 29.99], [3.87, 3.27, 29.99], [0.03, 3.27, 29.99], [4.21, 5.3, 28.39], [-0.28, 5.32, 28.39], [1.96, 2.52, 28.39], [1.93, 6.66, 28.29], [0.35, 0.75, 26.8], [-2.31, 4.26, 26.81], [2.07, 4.81, 26.8], [3.87, 3.31, 26.21], [0.04, 3.27, 26.89], [3.08, 4.7, 24.28], [-0.11, 5.11, 25.28], [1.71, 2.48, 25.28], [1.95, 6.56, 25.11], [0.31, 7.54, 36.56], [3.58, 0.9, 36.56], [7.7, 1.38, 36.56], [3.86, 9.91, 36.27], [0.03, 9.91, 36.27], [9.91, 2.0, 34.93], [5.49, 2.0, 34.93], [1.95, 9.14, 34.93], [7.7, 3.27, 35.08], [0.42, 7.47, 33.3], [3.48, 0.84, 33.3], [7.7, 1.5, 33.3], [3.86, 9.91, 33.23], [0.03, 9.91, 33.24], [9.96, 1.97, 31.65], [5.44, 1.96, 31.65], [1.95, 9.21, 31.65], [7.7, 3.27, 31.65], [0.42, 7.48, 29.99], [3.48, 0.84, 29.99], [7.7, 1.5, 29.99], [3.87, 9.91, 29.99], [0.03, 9.91, 29.99], [9.93, 1.99, 28.4], [5.52, 1.92, 28.33], [1.87, 9.16, 28.34], [7.65, 3.23, 28.29], [0.28, 7.51, 26.62], [3.58, 0.94, 26.62], [7.76, 1.37, 26.63], [3.91, 9.89, 26.2], [0.04, 9.92, 26.6], [10.01, 2.23, 25.27], [5.63, 2.03, 24.97], [1.92, 9.01, 24.96], [7.73, 3.28, 25.11], [6.06, 4.22, 36.56], [3.58, 7.54, 36.56], [-3.8, 8.02, 36.56], [-1.88, 6.59, 36.27], [5.78, 6.59, 36.27], [-1.59, 8.63, 34.93], [5.49, 8.63, 34.93], [7.7, 5.82, 34.93], [-3.8, 9.91, 35.08], [6.17, 4.16, 33.3], [3.48, 7.48, 33.3], [-3.8, 8.14, 33.3], [-1.88, 6.59, 33.23], [5.78, 6.59, 33.24], [-1.53, 8.61, 31.65], [5.44, 8.6, 31.65], [7.7, 5.89, 31.65], [-3.8, 9.91, 31.65], [6.17, 4.16, 29.99], [3.48, 7.48, 29.99], [-3.8, 8.14, 29.99], [-1.88, 6.59, 29.99], [5.78, 6.59, 29.99], [-1.54, 8.68, 28.33], [5.44, 8.61, 28.39], [7.7, 5.88, 28.39], [-3.74, 9.89, 28.29], [6.08, 4.24, 26.6], [3.59, 7.52, 26.59], [-3.83, 8.02, 26.6], [-1.91, 6.57, 26.24], [5.78, 6.6, 27.07], [-1.71, 8.72, 24.96], [5.5, 9.91, 24.27], [-2.72, 5.21, 24.3], [-3.82, 9.93, 25.12]], "largest_force_eV_per_A": 0.016}, "notes_on_the_results": {"warnings": ["The joined cell has rearranged, moving an atom of Pd in Pd₂Si by 1.5 Å, and another search could end elsewhere."]}, "run_times": ["structure search with the learned potential PET-MAD and D3 (156 atoms): 416 s on 16 vCPUs (AMD EPYC).", "r²SCAN+rVV10 potentials and edges of a bulk crystal in our DFT code (3 atoms): 7 s on 16 vCPUs (AMD EPYC).", "HSE06 band edges of a bulk crystal in our DFT code (3 atoms): 6 s on 16 vCPUs (AMD EPYC).", "r²SCAN+rVV10 relaxation of a slab in our DFT code, 5 runs (48 to 156 atoms): 65 to 1,019 s each on 16 vCPUs (Intel Xeon).", "r²SCAN+rVV10 single point of a slab in our DFT code, 2 runs (156 atoms): 552 to 644 s each on 60 vCPUs (Intel Xeon).", "r²SCAN+rVV10 single point of a slab in our DFT code, 3 runs (48 to 108 atoms): 86 to 719 s each on 16 vCPUs (Intel Xeon)."]}